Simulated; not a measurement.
{"material": "P4₂/nmc ZrO₂(001) on 4H SiC(11-20)", "family": "junctions of semiconductors and insulators", "design": {"substrate": "SiC 4H", "film": "ZrO2 P4_2/nmc", "fit": 1}, "method": "One abrupt interface between two stoichiometric slabs in vacuum, at 0 K, with the film strained to the substrate. Indices are on the axes of each space group's standard setting. Each crystal was relaxed beforehand in r²SCAN+rVV10 in VASP. The learned potential PET-MAD ranked its faces and endings, and with D3 chose the arrangement, and but for magnetic metals and some other magnets set the film's thinning and inner displacements and each slab's far face, which DFT holds as they are. r²SCAN+rVV10 in our DFT code (PAW, 480 eV, dipole correction) relaxed up to 6 Å on each side of the interface, and the same atoms of each slab alone, for up to three pairs of endings. The values are those of the pair with the highest work of separation less the cost of its two cuts, which is the potential's less what the bare slabs gain in DFT. Band edges are those of the unstrained bulk crystals in HSE06, plus any spin–orbit shift from r²SCAN in VASP, lined up by the atoms' potentials in each slab's middle, and followed to the interface along any field there.", "check_against_measurements": {"summary": "The valence offsets were compared with published measurements on 103 pairs, whatever face was measured, and the conduction offsets on 40, many of them derived from measured gaps. They were 0.91 and 0.93 eV off (root mean square). Half of the valence offsets were within 0.38 eV, but 19 missed by over 1 eV, and the worst by 3.9 eV. Sorted afterwards, those with a face that is said to be made neutral by a partly filled plane, or with a warning of a field, did no better than predicting no change, and those with a gap of over 6 eV were about 1.2 eV off. The work and the dipole are unchecked. About a fifth of the library was added after this comparison: most of its magnets, ordered alloys and semimetals, every crystal of over 24 atoms, and those with Pr, Nd or a noble gas.", "properties": {"valence offset": {"bar": "missed, with a mean error in a change of 0.92 eV, against a bar of 0.35 and 1.76 for predicting no change", "least_change_taken_as_resolved": "0.95 eV"}, "conduction offset": {"bar": "missed, with a mean error in a change of 0.70 eV, against a bar of 0.35 and 1.42 for predicting no change", "least_change_taken_as_resolved": "0.95 eV"}}}, "warnings": ["Nothing tests how far the two crystals would react in time, or whether this interface could be grown. Other faces, endings or oxygen contents can give very different values."], "caution": "Some of these results are doubtful; see the notes after them.", "substrate": {"formula": "SiC", "space_group": "P6_3mc (4H)", "lattice_lengths_A": [3.074, 3.074, 10.063], "face": "(11-20)", "cells_in_the_ending": 1, "outer_planes_before_relaxing": "Si₄C₄, Si₄C₄ at 1.5 Å", "on_the_relaxed_bare_face": "each element's outermost atom lies at a depth of 0.0 Å for C and 0.2 Å for Si", "hse06_gap_eV": 3.14, "r2scan_rvv10_gap_without_spin_orbit_coupling_eV": 2.57, "spin_orbit_coupling_included": false, "bare_ionisation_energy_eV": 6.57, "bare_electron_affinity_eV": 3.43}, "film": {"formula": "ZrO2", "space_group": "P4_2/nmc", "lattice_lengths_A": [3.596, 3.596, 5.201], "face": "(001)", "cells_in_the_ending": 1, "outer_planes_before_relaxing": "O, Zr at 1.0 Å, O at 2.1 Å, O at 2.6 Å", "on_the_relaxed_bare_face": "each element's outermost atom lies at a depth of 0.0 Å for O and 0.9 Å for Zr", "note": "The lattice lengths are the unstrained crystal's, and the bare levels the strained film's.", "hse06_gap_eV": 5.69, "r2scan_rvv10_gap_without_spin_orbit_coupling_eV": 4.58, "spin_orbit_coupling_included": true, "bare_ionisation_energy_eV": 9.28, "bare_electron_affinity_eV": 3.59}, "fit": "4 cells of ZrO₂(001) on 1 of SiC(11-20), with [110] along [1-100], in 53.6 Å² and 180 atoms; the film is strained by +4.7% and −1.1% in the plane and −0.3% along its normal", "values": {"valence_offset_eV": -2.97, "conduction_offset_eV": -0.42, "work_of_separation_J_per_m2": 3.77, "shortest_distance_across_A": 1.67, "interface_dipole_eV": -0.26, "alignment": "staggered (type II), with the lower conduction edge in ZrO₂ and the higher valence edge in SiC"}, "standard_errors": {}, "definitions": {"valence_offset_eV": "The film's valence edge less the substrate's.", "conduction_offset_eV": "The film's conduction edge less the substrate's.", "work_of_separation_J_per_m2": "The energy to part the interface into two relaxed slabs, with the film still strained.", "shortest_distance_across_A": "The shortest distance between an atom of the substrate and one of the film.", "interface_dipole_eV": "How far joining raises the film's levels against the substrate's, from where a common vacuum level puts them."}, "search": ["the learned potential PET-MAD, with D3's dispersion, relaxed 32 placings, and has a work of separation of 3.84 J/m² for this one", "SiC ends, before relaxing and in one cell of its face, in Si₄C₄, Si₄C₄ at 1.5 Å", "ZrO₂ ends, before relaxing and in one cell of its face, in O, Zr at 1.0 Å, O at 2.1 Å, O at 2.6 Å"], "other_endings": [], "bonding": "shortest distance across 1.67 Å (O–Si, the film's atom first); contacts within 1.17 times their covalent radii and 0.7 Å of both atoms' shortest: O–Si 7.5 per nm² at 1.67–1.70 Å, Zr–C 7.5 per nm² at 2.25–2.46 Å", "structure": {"cell_A": [[5.324, 0.0, 0.0], [0.0, 10.063, 0.0], [0.0, 0.0, 50.4]], "symbols": "Si Si Si Si C C C C Si Si Si Si C C C C Si Si Si Si C C C C Si Si Si Si C C C C Si Si Si Si C C C C Si Si Si Si C C C C Si Si Si Si C C C C Si Si Si Si C C C C Si Si Si Si C C C C Si Si Si Si C C C C Si Si Si Si C C C C Si Si Si Si C C C C O Zr O O Zr O O Zr O O Zr O O Zr O O Zr O O Zr O O Zr O O Zr O O Zr O O Zr O O Zr O O Zr O O Zr O O Zr O O Zr O O Zr O O Zr O O Zr O O Zr O O Zr O O Zr O O Zr O O Zr O O Zr O O Zr O O Zr O O Zr O", "substrate_atoms": 96, "positions_from_the_learned_potential_A": [[2.85, 0.12, 7.7], [2.47, 5.15, 7.7], [1.08, 2.62, 7.72], [4.24, 7.65, 7.73], [2.64, 1.85, 7.46], [2.68, 6.88, 7.46], [0.9, 4.35, 7.54], [4.42, 9.38, 7.54], [0.02, 10.05, 8.97], [5.3, 5.02, 8.97], [3.54, 2.51, 8.95], [1.78, 7.54, 8.95], [5.3, 1.87, 8.99], [0.02, 6.9, 8.99], [3.55, 4.39, 8.99], [1.77, 9.42, 8.99], [2.67, 10.06, 10.56], [2.65, 5.03, 10.56], [0.88, 2.52, 10.56], [4.44, 7.55, 10.56], [2.66, 1.89, 10.53], [2.66, 6.92, 10.53], [0.87, 4.41, 10.54], [4.45, 9.44, 10.55], [0.0, 10.06, 12.08], [5.32, 5.03, 12.08], [3.55, 2.51, 12.08], [1.78, 7.54, 12.08], [5.32, 1.88, 12.08], [0.0, 6.91, 12.08], [3.55, 4.41, 12.08], [1.78, 9.44, 12.08], [2.66, 10.06, 13.62], [2.66, 5.03, 13.62], [0.89, 2.52, 13.62], [4.44, 7.55, 13.62], [2.66, 1.88, 13.62], [2.66, 6.92, 13.62], [0.89, 4.41, 13.62], [4.44, 9.44, 13.62], [0.0, 10.06, 15.15], [0.0, 5.03, 15.15], [3.55, 2.52, 15.15], [1.77, 7.55, 15.15], [0.0, 1.88, 15.15], [0.0, 6.92, 15.15], [3.55, 4.41, 15.15], [1.77, 9.44, 15.15], [2.66, 10.06, 16.69], [2.66, 5.03, 16.69], [0.89, 2.52, 16.69], [4.44, 7.55, 16.69], [2.66, 1.88, 16.69], [2.66, 6.92, 16.69], [0.89, 4.41, 16.69], [4.44, 9.44, 16.69], [0.0, 10.06, 18.23], [0.0, 5.03, 18.23], [3.55, 2.52, 18.23], [1.77, 7.55, 18.23], [0.0, 1.88, 18.23], [0.0, 6.92, 18.23], [3.55, 4.41, 18.23], [1.77, 9.44, 18.23], [2.66, 10.06, 19.77], [2.66, 5.03, 19.77], [0.88, 2.51, 19.77], [4.44, 7.55, 19.78], [2.66, 1.88, 19.75], [2.67, 6.92, 19.76], [0.89, 4.41, 19.75], [4.44, 9.44, 19.76], [5.32, 10.06, 21.29], [5.32, 5.03, 21.29], [3.55, 2.52, 21.28], [1.79, 7.55, 21.31], [5.32, 1.88, 21.29], [0.01, 6.92, 21.32], [3.54, 4.41, 21.3], [1.78, 9.44, 21.3], [2.66, 10.05, 22.86], [2.65, 5.03, 22.86], [0.88, 2.52, 22.86], [4.48, 7.53, 22.9], [2.64, 1.87, 22.79], [2.7, 6.92, 22.84], [0.88, 4.41, 22.81], [4.44, 9.42, 22.82], [0.03, 0.03, 24.3], [5.25, 5.03, 24.31], [3.59, 2.57, 24.21], [1.81, 7.55, 24.36], [5.31, 1.87, 24.33], [0.07, 6.89, 24.46], [3.52, 4.41, 24.38], [1.77, 9.43, 24.4], [0.9, 6.1, 42.94], [2.23, 4.84, 42.03], [0.9, 3.58, 41.13], [0.89, 6.1, 40.34], [4.86, 4.85, 39.4], [0.89, 3.61, 38.43], [0.9, 6.13, 37.77], [2.22, 4.86, 36.79], [0.89, 3.61, 35.78], [0.89, 6.12, 35.21], [4.88, 4.86, 34.2], [0.89, 3.61, 33.19], [0.89, 6.12, 32.61], [2.22, 4.86, 31.6], [1.0, 3.51, 30.58], [1.19, 6.02, 29.99], [4.95, 4.93, 29.03], [1.2, 3.7, 27.98], [0.79, 6.23, 27.45], [2.4, 5.01, 26.53], [0.73, 4.27, 25.57], [0.9, 1.06, 42.94], [2.23, 9.87, 42.03], [0.9, 8.61, 41.13], [0.89, 1.07, 40.34], [4.86, 9.88, 39.4], [0.89, 8.64, 38.43], [0.9, 1.1, 37.77], [2.22, 9.89, 36.79], [0.89, 8.64, 35.78], [0.89, 1.09, 35.21], [4.88, 9.9, 34.2], [0.89, 8.64, 33.19], [0.89, 1.09, 32.61], [2.22, 9.89, 31.6], [0.88, 8.6, 30.5], [0.94, 1.02, 30.0], [4.78, 9.86, 29.1], [0.64, 8.69, 27.86], [1.18, 1.21, 27.39], [2.58, 0.14, 26.36], [4.53, 9.53, 25.64], [3.56, 8.61, 42.94], [4.89, 7.35, 42.03], [3.56, 6.09, 41.13], [3.55, 8.62, 40.34], [2.2, 7.37, 39.4], [3.55, 6.12, 38.43], [3.56, 8.65, 37.77], [4.88, 7.38, 36.79], [3.55, 6.12, 35.78], [3.55, 8.64, 35.21], [2.22, 7.38, 34.2], [3.56, 6.12, 33.19], [3.56, 8.64, 32.61], [4.88, 7.38, 31.6], [3.89, 5.89, 30.63], [3.54, 8.51, 30.09], [2.03, 7.53, 28.89], [3.54, 6.28, 28.0], [3.3, 8.82, 27.66], [4.68, 7.52, 26.58], [2.72, 6.97, 25.66], [3.56, 3.58, 42.94], [4.89, 2.32, 42.03], [3.56, 1.06, 41.13], [3.55, 3.58, 40.34], [2.2, 2.34, 39.4], [3.55, 1.09, 38.43], [3.56, 3.62, 37.77], [4.88, 2.35, 36.79], [3.55, 1.09, 35.78], [3.55, 3.61, 35.21], [2.22, 2.35, 34.2], [3.56, 1.09, 33.19], [3.56, 3.61, 32.61], [4.88, 2.35, 31.6], [3.58, 1.01, 30.58], [3.72, 3.47, 29.95], [2.26, 2.3, 29.07], [3.86, 1.3, 27.99], [3.94, 3.94, 27.37], [5.19, 2.53, 26.57], [3.09, 2.01, 25.69]], "relaxed_positions_A": [[2.85, 0.12, 7.7], [2.47, 5.15, 7.7], [1.08, 2.62, 7.72], [4.24, 7.65, 7.73], [2.64, 1.85, 7.46], [2.68, 6.88, 7.46], [0.9, 4.35, 7.54], [4.42, 9.38, 7.54], [0.02, 10.05, 8.97], [5.3, 5.02, 8.97], [3.54, 2.51, 8.95], [1.78, 7.54, 8.95], [5.3, 1.87, 8.99], [0.02, 6.9, 8.99], [3.55, 4.39, 8.99], [1.77, 9.42, 8.99], [2.67, 10.06, 10.56], [2.65, 5.03, 10.56], [0.88, 2.52, 10.56], [4.44, 7.55, 10.56], [2.66, 1.89, 10.53], [2.66, 6.92, 10.53], [0.87, 4.41, 10.54], [4.45, 9.44, 10.55], [0.0, 10.06, 12.08], [5.32, 5.03, 12.08], [3.55, 2.51, 12.08], [1.78, 7.54, 12.08], [5.32, 1.88, 12.08], [0.0, 6.91, 12.08], [3.55, 4.41, 12.08], [1.78, 9.44, 12.08], [2.66, 10.06, 13.62], [2.66, 5.03, 13.62], [0.89, 2.52, 13.62], [4.44, 7.55, 13.62], [2.66, 1.88, 13.62], [2.66, 6.92, 13.62], [0.89, 4.41, 13.62], [4.44, 9.44, 13.62], [0.0, 10.06, 15.15], [0.0, 5.03, 15.15], [3.55, 2.52, 15.15], [1.77, 7.55, 15.15], [0.0, 1.88, 15.15], [0.0, 6.92, 15.15], [3.55, 4.41, 15.15], [1.77, 9.44, 15.15], [2.66, 10.06, 16.69], [2.66, 5.03, 16.69], [0.89, 2.52, 16.69], [4.44, 7.55, 16.69], [2.66, 1.88, 16.69], [2.66, 6.92, 16.69], [0.89, 4.41, 16.69], [4.44, 9.44, 16.69], [0.0, 10.06, 18.23], [0.0, 5.03, 18.23], [3.55, 2.52, 18.23], [1.77, 7.55, 18.23], [0.0, 1.88, 18.23], [0.0, 6.92, 18.23], [3.55, 4.41, 18.23], [1.77, 9.44, 18.23], [2.66, 10.06, 19.77], [2.66, 5.03, 19.77], [0.88, 2.51, 19.76], [4.44, 7.55, 19.78], [2.66, 1.88, 19.76], [2.67, 6.92, 19.77], [0.88, 4.41, 19.76], [4.44, 9.44, 19.76], [5.32, 10.06, 21.29], [5.32, 5.03, 21.29], [3.55, 2.52, 21.28], [1.79, 7.55, 21.31], [5.32, 1.88, 21.3], [0.01, 6.92, 21.32], [3.54, 4.41, 21.31], [1.78, 9.44, 21.31], [2.66, 10.05, 22.86], [2.65, 5.04, 22.87], [0.88, 2.52, 22.86], [4.48, 7.53, 22.9], [2.64, 1.87, 22.81], [2.69, 6.92, 22.85], [0.87, 4.41, 22.82], [4.44, 9.42, 22.83], [0.01, 0.03, 24.31], [5.26, 5.03, 24.32], [3.59, 2.56, 24.22], [1.81, 7.55, 24.36], [5.31, 1.88, 24.36], [0.07, 6.89, 24.47], [3.51, 4.41, 24.41], [1.75, 9.43, 24.4], [0.95, 6.1, 42.94], [2.28, 4.84, 42.03], [0.95, 3.58, 41.13], [0.94, 6.11, 40.34], [4.91, 4.86, 39.4], [0.94, 3.62, 38.43], [0.95, 6.14, 37.77], [2.27, 4.87, 36.79], [0.94, 3.61, 35.78], [0.94, 6.13, 35.21], [4.93, 4.87, 34.2], [0.94, 3.62, 33.19], [0.94, 6.13, 32.61], [2.27, 4.87, 31.6], [1.01, 3.55, 30.6], [1.17, 6.07, 30.04], [4.97, 4.96, 29.03], [1.19, 3.72, 28.01], [0.79, 6.24, 27.49], [2.4, 5.02, 26.52], [0.73, 4.27, 25.6], [0.95, 1.07, 42.94], [2.28, 9.87, 42.03], [0.95, 8.62, 41.13], [0.94, 1.07, 40.34], [4.91, 9.89, 39.4], [0.94, 8.65, 38.43], [0.95, 1.11, 37.77], [2.27, 9.9, 36.79], [0.94, 8.64, 35.78], [0.94, 1.1, 35.21], [4.93, 9.9, 34.2], [0.94, 8.65, 33.19], [0.94, 1.1, 32.61], [2.27, 9.9, 31.6], [0.91, 8.64, 30.51], [0.96, 1.06, 30.02], [4.8, 9.89, 29.1], [0.66, 8.71, 27.86], [1.16, 1.21, 27.43], [2.55, 0.14, 26.36], [4.51, 9.54, 25.66], [3.61, 8.62, 42.94], [4.94, 7.36, 42.03], [3.61, 6.1, 41.13], [3.6, 8.62, 40.34], [2.25, 7.37, 39.4], [3.6, 6.13, 38.43], [3.61, 8.65, 37.77], [4.93, 7.39, 36.79], [3.6, 6.13, 35.78], [3.6, 8.64, 35.21], [2.27, 7.39, 34.2], [3.6, 6.13, 33.19], [3.6, 8.65, 32.61], [4.93, 7.39, 31.6], [3.89, 5.93, 30.64], [3.56, 8.54, 30.11], [2.05, 7.55, 28.89], [3.54, 6.3, 28.02], [3.31, 8.85, 27.69], [4.68, 7.54, 26.58], [2.71, 6.99, 25.69], [3.61, 3.59, 42.94], [4.94, 2.33, 42.03], [3.61, 1.07, 41.13], [3.6, 3.59, 40.34], [2.25, 2.34, 39.4], [3.6, 1.1, 38.43], [3.61, 3.62, 37.77], [4.93, 2.35, 36.79], [3.6, 1.1, 35.78], [3.6, 3.61, 35.21], [2.27, 2.35, 34.2], [3.6, 1.1, 33.19], [3.6, 3.61, 32.61], [4.93, 2.35, 31.6], [3.61, 1.03, 30.6], [3.71, 3.51, 29.99], [2.29, 2.34, 29.06], [3.87, 1.31, 28.02], [3.91, 3.93, 27.42], [5.18, 2.53, 26.58], [3.09, 2.0, 25.71]], "largest_force_eV_per_A": 0.066}, "notes_on_the_results": {"warnings": ["The joined cell has rearranged, moving an atom of O in ZrO₂ by 2.0 Å, and another search could end elsewhere.", "Alone, the slab of ZrO₂ has rearranged, moving an atom of O by 1.7 Å. Its bare levels are that slab's, and the work is measured against it."]}, "run_times": ["structure search with the learned potential PET-MAD and D3 (180 atoms): 507 s on 16 vCPUs (AMD EPYC).", "r²SCAN+rVV10 potentials and edges of a bulk crystal in our DFT code, 2 runs (6 to 8 atoms): 4 to 9 s each on 16 vCPUs (AMD EPYC).", "HSE06 band edges of a bulk crystal in our DFT code, 2 runs (6 to 8 atoms): 6 s each on 16 vCPUs (AMD EPYC).", "r²SCAN+rVV10 relaxation of a slab in our DFT code, 3 runs (84 to 180 atoms): 44 to 1,205 s each on 16 vCPUs (AMD EPYC, Intel Xeon).", "r²SCAN+rVV10 single point of a slab in our DFT code, 3 runs (84 to 180 atoms): 20 to 165 s each on 16 vCPUs (AMD EPYC, Intel Xeon)."]}